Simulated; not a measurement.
{"series": "Reactions of RuOF4 in the gas: addition at Ru–O", "what_changes": "the other molecule", "about": "These values are gathered from the members' own records, and the series may have further members that aren't given here. A pair of members is compared in the methods that have both. The methods disagree on it if two put it in opposite orders, each by more than any stated margin, and it's otherwise too close to tell if one is within that margin. Signs are counted likewise. A percentage is null where the mean size is within the margin. Agreement between methods doesn't show that they're right.", "quantities": [{"quantity": "the reaction's enthalpy at 298 K, in kJ/mol", "methods_and_checks": ["Single points in def2-TZVPD in PySCF, on ωB97X-D3(BJ) structures (or in a few cases ωB97X-V's) that the learned potential OrbMol-v2 proposed, with harmonic thermal terms. Each is one reaction of free molecules in the gas, which was listed by rule, and the pair may react faster in another way. Against measurements on small molecules, ωB97M-V missed three of our five marks. Its reaction enthalpies are off by 7 kJ/mol on average (8%) in 27 cases with no transition metal, which passed, and by 20 (24%) in 14 with one, which missed. Its 16 rates of abstraction are off threefold on average, which passed. Its 12 other rates are off twentyfold, and their changes between like cases by 106%, which missed. The worst are its only two of transition metals: Ti(NMe2)4 with NH3 is ten million times too slow, for no known reason, and Fe(CO)4 with H2, which changes spin, 20,000 times too fast. Its 20 activation energies are off by 7 kJ/mol (42%), which missed. In that order CCSD(T), which lacks that Ti case, is off by 6%, 16%, elevenfold, eightfold and 21%. Four more cases have no calculated rate. Nearly all the rates are of silanes and germanes, and none is of Mo, W, Ru, Rh or Ir, nor of an exchange between centres, a silylation, an addition to an oxo or a transfer of O."], "members": [{"member": "RuOF4 + BCl3 → Ru(BCl2O)ClF4 (Ru(BCl2O)ClF4 as a triplet)", "note": "Its own record has doubts.", "ωB97M-V": -24.6, "PW6B95-D3(BJ)": -36.0, "PBE0-D3(BJ)": -41.2, "r²SCAN-D4": -52.8}, {"member": "RuOF4 + BH3 → RuH(BH2O)F4 (RuH(BH2O)F4 as a triplet)", "note": "Its own record has doubts.", "ωB97M-V": -165.3, "PW6B95-D3(BJ)": -163.9, "PBE0-D3(BJ)": -168.6, "r²SCAN-D4": -159.0}, {"member": "RuOF4 + CH3OH → Ru(CH3O)(OH)F4 (Ru(CH3O)(OH)F4 as a triplet)", "note": "Its own record has doubts.", "ωB97M-V": -21.9, "PW6B95-D3(BJ)": -24.5, "PBE0-D3(BJ)": -32.9, "r²SCAN-D4": -53.0}, {"member": "RuOF4 + H2 → RuH(OH)F4 (RuH(OH)F4 as a triplet)", "note": "Its own record has doubts.", "ωB97M-V": 40.5, "PW6B95-D3(BJ)": 55.6, "PBE0-D3(BJ)": 39.9, "r²SCAN-D4": 67.0}, {"member": "RuOF4 + H2O → Ru(OH)2F4 (Ru(OH)2F4 as a triplet)", "note": "Its own record has doubts.", "ωB97M-V": 70.8, "PW6B95-D3(BJ)": 64.7, "PBE0-D3(BJ)": 53.2, "r²SCAN-D4": 19.8}, {"member": "RuOF4 + H2S → Ru(OH)(SH)F4 (Ru(OH)(SH)F4 as a triplet)", "note": "Its own record has doubts.", "ωB97M-V": -40.3, "PW6B95-D3(BJ)": -40.3, "PBE0-D3(BJ)": -53.3, "r²SCAN-D4": -52.6}, {"member": "RuOF4 + HBr → Ru(OH)BrF4 (Ru(OH)BrF4 as a triplet)", "note": "Its own record has doubts.", "ωB97M-V": 5.8, "PW6B95-D3(BJ)": -4.2, "PBE0-D3(BJ)": -12.0, "r²SCAN-D4": -15.6}, {"member": "RuOF4 + HCl → Ru(OH)ClF4 (Ru(OH)ClF4 as a triplet)", "note": "Its own record has doubts.", "ωB97M-V": 47.3, "PW6B95-D3(BJ)": 35.3, "PBE0-D3(BJ)": 26.3, "r²SCAN-D4": 18.6}, {"member": "RuOF4 + HF → Ru(OH)F5 (Ru(OH)F5 as a triplet)", "note": "Its own record has doubts.", "ωB97M-V": 82.2, "PW6B95-D3(BJ)": 76.0, "PBE0-D3(BJ)": 64.0, "r²SCAN-D4": 24.2}, {"member": "RuOF4 + HI → Ru(OH)F4I (Ru(OH)F4I as a triplet)", "note": "Its own record has doubts.", "ωB97M-V": -68.1, "PW6B95-D3(BJ)": -60.7, "PBE0-D3(BJ)": -67.5, "r²SCAN-D4": -62.0}, {"member": "RuOF4 + N2H4 → Ru(NH2NH)(OH)F4 (Ru(NH2NH)(OH)F4 as a triplet)", "note": "Its own record has doubts.", "ωB97M-V": -200.5, "PW6B95-D3(BJ)": -205.8, "PBE0-D3(BJ)": -213.6, "r²SCAN-D4": -217.8}, {"member": "RuOF4 + NH3 → Ru(NH2)(OH)F4 (Ru(NH2)(OH)F4 as a triplet)", "note": "Its own record has doubts.", "ωB97M-V": -27.3, "PW6B95-D3(BJ)": -24.9, "PBE0-D3(BJ)": -39.8, "r²SCAN-D4": -47.1}, {"member": "RuOF4 + SiH2Cl2 → Ru(SiH2ClO)ClF4 (Ru(SiH2ClO)ClF4 as a triplet)", "note": "Its own record has doubts.", "ωB97M-V": 18.3, "PW6B95-D3(BJ)": 7.3, "PBE0-D3(BJ)": 5.5, "r²SCAN-D4": -5.5}, {"member": "RuOF4 + SiH4 → RuH(SiH3O)F4 (RuH(SiH3O)F4 as a triplet)", "note": "Its own record has doubts.", "ωB97M-V": 18.1, "PW6B95-D3(BJ)": 19.9, "PBE0-D3(BJ)": 19.2, "r²SCAN-D4": 26.6}], "agreement": {"margin": 4.0, "all methods": {"on_each_member's_sign": {"agree": 12, "disagree": 2}, "on_each_pair's_order": {"agree": 78, "disagree": 6, "too_close_to_tell": 7}}, "PW6B95-D3(BJ) against ωB97M-V": {"on_each_member's_sign": {"agree": 13, "disagree": 1}, "on_each_pair's_order": {"agree": 86, "disagree": 1, "too_close_to_tell": 4}, "mean_difference": -2.61, "mean_absolute_difference_as_percent_of_the_mean_size": 11.2, "mean_absolute_difference_in_changes_between_members_as_percent_of_their_mean_size": 9.9}, "PBE0-D3(BJ) against ωB97M-V": {"on_each_member's_sign": {"agree": 13, "disagree": 1}, "on_each_pair's_order": {"agree": 87, "disagree": 1, "too_close_to_tell": 3}, "mean_difference": -11.1, "mean_absolute_difference_as_percent_of_the_mean_size": 19.2, "mean_absolute_difference_in_changes_between_members_as_percent_of_their_mean_size": 9.4}, "r²SCAN-D4 against ωB97M-V": {"on_each_member's_sign": {"agree": 12, "disagree": 2}, "on_each_pair's_order": {"agree": 78, "disagree": 6, "too_close_to_tell": 7}, "mean_difference": -17.4, "mean_absolute_difference_as_percent_of_the_mean_size": 40.8, "mean_absolute_difference_in_changes_between_members_as_percent_of_their_mean_size": 29.5}}}, {"quantity": "the enthalpy of the fastest path's highest saddle over the free reactants at 298 K, in kJ/mol", "methods_and_checks": ["Single points in def2-TZVPD in PySCF, on ωB97X-D3(BJ) structures (or in a few cases ωB97X-V's) that the learned potential OrbMol-v2 proposed, with harmonic thermal terms. Each is one reaction of free molecules in the gas, which was listed by rule, and the pair may react faster in another way. Against measurements on small molecules, ωB97M-V missed three of our five marks. Its reaction enthalpies are off by 7 kJ/mol on average (8%) in 27 cases with no transition metal, which passed, and by 20 (24%) in 14 with one, which missed. Its 16 rates of abstraction are off threefold on average, which passed. Its 12 other rates are off twentyfold, and their changes between like cases by 106%, which missed. The worst are its only two of transition metals: Ti(NMe2)4 with NH3 is ten million times too slow, for no known reason, and Fe(CO)4 with H2, which changes spin, 20,000 times too fast. Its 20 activation energies are off by 7 kJ/mol (42%), which missed. In that order CCSD(T), which lacks that Ti case, is off by 6%, 16%, elevenfold, eightfold and 21%. Four more cases have no calculated rate. Nearly all the rates are of silanes and germanes, and none is of Mo, W, Ru, Rh or Ir, nor of an exchange between centres, a silylation, an addition to an oxo or a transfer of O."], "members": [{"member": "RuOF4 + CH3OH → Ru(CH3O)(OH)F4 (Ru(CH3O)(OH)F4 as a triplet)", "note": "Its own record has doubts.", "ωB97M-V": 88.0, "PW6B95-D3(BJ)": 86.1, "PBE0-D3(BJ)": 69.0, "r²SCAN-D4": 48.3}, {"member": "RuOF4 + H2O → Ru(OH)2F4 (Ru(OH)2F4 as a triplet)", "note": "Its own record has doubts.", "ωB97M-V": 109.1, "PW6B95-D3(BJ)": 109.1, "PBE0-D3(BJ)": 90.5, "r²SCAN-D4": 73.5}, {"member": "RuOF4 + H2S → Ru(OH)(SH)F4 (Ru(OH)(SH)F4 as a triplet)", "note": "Its own record has doubts.", "ωB97M-V": 92.7, "PW6B95-D3(BJ)": 78.6, "PBE0-D3(BJ)": 62.6, "r²SCAN-D4": 50.3}, {"member": "RuOF4 + HBr → Ru(OH)BrF4 (Ru(OH)BrF4 as a triplet)", "note": "Its own record has doubts.", "ωB97M-V": 120.3, "PW6B95-D3(BJ)": 108.6, "PBE0-D3(BJ)": 90.3, "r²SCAN-D4": 69.5}, {"member": "RuOF4 + HCl → Ru(OH)ClF4 (Ru(OH)ClF4 as a triplet)", "note": "Its own record has doubts.", "ωB97M-V": 122.7, "PW6B95-D3(BJ)": 114.6, "PBE0-D3(BJ)": 95.4, "r²SCAN-D4": 75.1}, {"member": "RuOF4 + HF → Ru(OH)F5 (Ru(OH)F5 as a triplet)", "note": "Its own record has doubts.", "ωB97M-V": 122.7, "PW6B95-D3(BJ)": 122.8, "PBE0-D3(BJ)": 106.2, "r²SCAN-D4": 83.3}, {"member": "RuOF4 + N2H4 → Ru(NH2NH)(OH)F4 (Ru(NH2NH)(OH)F4 as a triplet)", "note": "Its own record has doubts.", "ωB97M-V": -8.5, "PW6B95-D3(BJ)": -13.4, "PBE0-D3(BJ)": -10.5, "r²SCAN-D4": -2.3}, {"member": "RuOF4 + NH3 → Ru(NH2)(OH)F4 (Ru(NH2)(OH)F4 as a triplet)", "note": "Its own record has doubts.", "ωB97M-V": 97.4, "PW6B95-D3(BJ)": 91.9, "PBE0-D3(BJ)": 75.7, "r²SCAN-D4": 67.6}], "agreement": {"margin": 4.0, "all methods": {"on_each_member's_sign": {"agree": 7, "disagree": 0, "too_close_to_tell": 1}, "on_each_pair's_order": {"agree": 21, "disagree": 1, "too_close_to_tell": 6}}, "PW6B95-D3(BJ) against ωB97M-V": {"on_each_member's_sign": {"agree": 8, "disagree": 0}, "on_each_pair's_order": {"agree": 23, "disagree": 1, "too_close_to_tell": 4}, "mean_difference": -5.76, "mean_absolute_difference_as_percent_of_the_mean_size": 6.1, "mean_absolute_difference_in_changes_between_members_as_percent_of_their_mean_size": 14.9}, "PBE0-D3(BJ) against ωB97M-V": {"on_each_member's_sign": {"agree": 8, "disagree": 0}, "on_each_pair's_order": {"agree": 23, "disagree": 1, "too_close_to_tell": 4}, "mean_difference": -20.6, "mean_absolute_difference_as_percent_of_the_mean_size": 21.7, "mean_absolute_difference_in_changes_between_members_as_percent_of_their_mean_size": 24.7}, "r²SCAN-D4 against ωB97M-V": {"on_each_member's_sign": {"agree": 7, "disagree": 0, "too_close_to_tell": 1}, "on_each_pair's_order": {"agree": 21, "disagree": 0, "too_close_to_tell": 7}, "mean_difference": -34.9, "mean_absolute_difference_as_percent_of_the_mean_size": 38.3, "mean_absolute_difference_in_changes_between_members_as_percent_of_their_mean_size": 42.9}}}]}